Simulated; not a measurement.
{"series": "Pairs of As on a site of N with a defect on a site of Ga in wurtzite GaN, at the charge -1", "what_changes": "the partner", "about": "These values are gathered from the members' own records, and the series may have further members that aren't given here. A pair of members is compared in the methods that have both. The methods disagree on it if two put it in opposite orders, each by more than any stated margin, and it's otherwise too close to tell if one is within that margin. Signs are counted likewise. A percentage is null where the mean size is within the margin. Agreement between methods doesn't show that they're right.", "quantities": [{"quantity": "the relaxation volume with the Fermi level tied to the valence band's edge, in Å³", "methods_and_checks": ["Plane-wave PAW DFT, from supercells' stresses, with each method on its own lattice. Against measurements, and as a share of their mean size, HSE06 missed the volumes of 12 dopants in Si, Ge, GaAs and diamond by 20% on average, the pressure shifts of 16 levels in Si, Ge, GaAs and InP by 19%, and the traceless dipoles of 6 defects in Si and diamond by 26%, with every clear sign right. Most of those levels' shifts are largely the band's own. No other host was checked, and so no oxide or nitride."], "members": [{"member": "Be on a site of Ga", "HSE06": 9.8, "DD-r²SCAN": 9.8, "r²SCAN": 9.7}, {"member": "Cd on a site of Ga", "note": "In the search this pair lay above its separated parts at every Fermi level, so it isn't bound, and would last only while they can't move.", "HSE06": 25.2, "DD-r²SCAN": 24.9, "r²SCAN": 25.1}, {"member": "Fe on a site of Ga", "HSE06": 18.8, "DD-r²SCAN": 18.6, "r²SCAN": 18.1}, {"member": "Li on a site of Ga", "HSE06": 13.9, "DD-r²SCAN": 13.8, "r²SCAN": 13.7, "HSEsol": 13.1}, {"member": "Mg on a site of Ga", "note": "In the search this pair lay above its separated parts at every Fermi level, so it isn't bound, and would last only while they can't move.", "HSE06": 19.3, "DD-r²SCAN": 19.0, "r²SCAN": 19.1}, {"member": "Mn on a site of Ga", "HSE06": 20.5, "DD-r²SCAN": 20.3, "r²SCAN": 19.9}, {"member": "Zn on a site of Ga", "HSE06": 18.4, "DD-r²SCAN": 18.0, "r²SCAN": 18.0}], "agreement": {"margin": 0.7, "all methods": {"on_each_member's_sign": {"agree": 7, "disagree": 0}, "on_each_pair's_order": {"agree": 19, "disagree": 0, "too_close_to_tell": 2}}, "DD-r²SCAN against HSE06": {"on_each_member's_sign": {"agree": 7, "disagree": 0}, "on_each_pair's_order": {"agree": 19, "disagree": 0, "too_close_to_tell": 2}, "mean_difference": -0.214, "mean_absolute_difference_as_percent_of_the_mean_size": 1.2, "mean_absolute_difference_in_changes_between_members_as_percent_of_their_mean_size": 2.8}, "r²SCAN against HSE06": {"on_each_member's_sign": {"agree": 7, "disagree": 0}, "on_each_pair's_order": {"agree": 19, "disagree": 0, "too_close_to_tell": 2}, "mean_difference": -0.329, "mean_absolute_difference_as_percent_of_the_mean_size": 1.8, "mean_absolute_difference_in_changes_between_members_as_percent_of_their_mean_size": 5.0}}}]}